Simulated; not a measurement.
{"formula": "Ba2Cu2FeF12", "space_group": "P-1", "property": "magnetic ground state among collinear orders", "method": {"name": "r²SCAN", "program": "dft", "known_error": "On insulators without a U in our tests, it told rightly whether a magnet has a net moment or is an antiferromagnet in 124 of 135, missed measured ordered moments by 0.4 μB on average, and gave an order to 9 of 22 that really have none. Its competing phases and elements may have used any of our builds. Put on one zero, their energies agreed within 0.13 meV per atom in nine of ten, but about one magnetic run in fifty ended in another state."}, "notes": ["The moments are spins alone, and a site's is that within a sphere whose radius is about 0.4 of its atom's shortest bond.", "A label such as F1 counts that element's sites, in the structure's order."], "caution": "Some of these results are doubtful; see the notes after them.", "structure": {"cell": {"a": 5.318, "b": 6.864, "c": 7.358, "alpha": 64.83, "beta": 70.17, "gamma": 73.85}, "sites": [["Ba", "2i", 0.2084, 0.2946, 0.2666], ["Cu", "2i", 0.4409, 0.7243, 0.3353], ["Fe", "1a", 0, 0, 0], ["F", "2i", 0.0424, 0.7158, 0.0029], ["F", "2i", 0.097, 0.8883, 0.2636], ["F", "2i", 0.2551, 0.467, 0.5423], ["F", "2i", 0.3262, 0.8458, 0.5389], ["F", "2i", 0.3756, 0.0214, 0.8477], ["F", "2i", 0.4754, 0.4007, 0.8616]], "relaxed_in": "r²SCAN", "starting_structure": "a guess, made by putting other elements into another crystal's structure, and relaxing or resizing it with learned potentials"}, "values": {"magnetic_order": "antiferromagnetic", "kind_of_order_is_decided_in_this_method": false, "net_moment_μB_per_formula_unit": 0.0, "site_moments_μB": {"Cu": [0.99, -0.99], "Fe": [3.94, -3.94], "F1": [0.12, -0.12], "F3": [0.13, -0.13], "F4": [0.11, -0.11], "F6": [0.09, -0.09]}, "list_of_orders": [{"order": "the ground state's order (spins opposed in none of the Cu–Cu pairs at 3.06 Å, all of the Cu–Fe pairs at 3.54 Å, none at 5.56 Å, all of the Cu–Cu pairs at 5.57 Å and none at 5.59 Å)", "energy_meV_per_magnetic_atom": -31}, {"order": "Cu opposed to Fe (spins opposed in none of the Cu–Cu pairs at 3.06 Å, all of the Cu–Fe pairs at 3.54 Å, all at 5.56 Å, none of the Cu–Cu pairs at 5.57 Å and none at 5.59 Å)", "energy_meV_per_magnetic_atom": -31}, {"order": "spins opposed in none of the Cu–Cu pairs at 3.06 Å, half of the Cu–Fe pairs at 3.54 Å, half at 5.56 Å, none of the Cu–Cu pairs at 5.57 Å and all at 5.59 Å", "energy_meV_per_magnetic_atom": -15.6}, {"order": "parallel spins", "energy_meV_per_magnetic_atom": 0}, {"order": "spins opposed in all of the Cu–Cu pairs at 3.06 Å, all of the Cu–Fe pairs at 3.54 Å, none at 5.56 Å, all of the Cu–Cu pairs at 5.57 Å and all at 5.59 Å", "energy_meV_per_magnetic_atom": 5.9}]}, "ground_state": {"method": "r²SCAN", "program": "dft", "energy_above_hull_meV_per_atom": 0}, "notes_on_the_results": {"notes": ["By their coarse meshes of k-points, the list's energies can be several meV off.", "The magnetic order is undecided, since the lowest states are too close to rank with confidence. One of them has a net moment of 2.0 μB per formula unit, and the values are for another. Spins are parallel out to 3.06 Å, and opposed in all of the Cu–Fe pairs at 3.56 Å and in none of the Cu–Cu pairs at 4.73 Å.", "This is the lowest state found from 13 collinear starts. The list's distances and energies, per Cu or Fe atom, are from rougher runs with fewer k-points, on the structure relaxed from parallel spins. With the two compared states relaxed and with the full k-points, this state lies 35 meV per Cu or Fe atom below parallel spins. The list leaves out further states, from −15.5 up.", "Without a U, the gap in r²SCAN of a compound with moments on an open d shell can be several times too narrow."]}}